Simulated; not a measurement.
{"property": "how strain changes a point defect's energies", "host": "zinc-blende BN", "formula": "BN", "defect": "C on a site of B paired with O on a site of N", "symbol": "C_B–O_N", "method": "Plane-wave PAW DFT, in a supercell of 256 sites with one k-point away from Γ, Gaussian smearing of 0.01 eV and no symmetry, at 0 K and without vibrations, dispersion or spin–orbit coupling. Each charge starts from its own lowest site, structure and spin, which a search of many sites, rebonded shapes and random moves had found in r²SCAN and HSE06, without strain and with an older build. Other low shapes or spins were tried again here, and any that came lower was taken. HSE06 relaxed the atoms to 0.005 eV/Å without strain, and to 0.01 at each strain of the series. DD-r²SCAN and r²SCAN each moved the atoms again, without strain. Each method has its own lattice and elastic constants, and its cutoff's middle is 510 eV in HSE06, 570 eV in DD-r²SCAN and 570 eV in r²SCAN. DD-r²SCAN is a dielectric-dependent global hybrid on r²SCAN, whose 22.4% of exact exchange is the inverse of r²SCAN's optical permittivity. G₀W₀ gives only the slope of the host's gap, on r²SCAN's orbitals and lattice and among 6×6×6 k-points. Each relaxed cell was searched for lower electronic states, with an open shell's net spin held. A strained one starts from the unstrained structure and magnetic order, so another form may come lower under strain. Dipoles come from the stress less the perfect supercell's, averaged over the defect's own symmetry. Charged formation energies have Kumagai and Oba's correction, with r²SCAN's static permittivity and its slope in the strain. Their dipoles take the band edge's own slope, in place of the program's estimated offset.", "known_error": "Against measurements, and as a share of their mean size, HSE06 missed the volumes of 12 dopants in Si, Ge, GaAs and diamond by 20% on average, the pressure shifts of 16 levels in Si, Ge, GaAs and InP by 19%, and the traceless dipoles of 6 defects in Si and diamond by 26%, with every clear sign right. Most of those levels' shifts are largely the band's own. No other host was checked, and so no oxide or nitride.", "definitions": "Strain and stress are positive in tension. The conventional cell's a lies along x and its b in the plane of x and y, and tensors are listed as xx, yy, zz, yz, xz and xy. The elastic dipole is minus the formation energy's slope in the strain, with the atoms' chemical potentials fixed. The relaxation volume is that energy's slope in the pressure, where 1 Å³ is 6.24 meV/GPa. It's the crystal's change of volume at a fixed number of sites. An atom's listed neighbours are only its nearest, and may leave out bonds that are over about a tenth longer. A charged defect's values depend on where its electrons go, and have the Fermi level tied to the valence band's top unless they name the conduction band. Where a strain splits either edge, dipoles and slopes take its mean, while the series takes the highest valence state and the lowest conduction one. Under biaxial strain the crystal is a film on the named plane with a free face, and under uniaxial stress a bar along the named direction with free sides, both by linear elasticity. Slopes are for the printed orientation under each equivalent plane or direction. The series takes at each sign the one that lowers the energy most, as if the defect could turn. Each charge is oriented and turned by itself, so the difference of two charges' printed slopes needn't be a level's.", "notes": ["By the search it can also take the charge -3 and +2, at which it wasn't strained."], "host_crystal": {"space_group": "F-43m", "a_b_c_Å": {"HSE06": [3.596, 3.596, 3.596], "DD-r²SCAN": [3.592, 3.592, 3.592], "r²SCAN": [3.61, 3.61, 3.61]}, "volume_per_atom_Å3": {"HSE06": 5.81, "DD-r²SCAN": 5.79, "r²SCAN": 5.88}, "bulk_modulus_GPa": {"HSE06": 404, "DD-r²SCAN": 411, "r²SCAN": 390}, "elastic_constants_in_HSE06_GPa": {"C11": 841, "C12": 186, "C44": 482}, "band_gap_eV": {"HSE06": 5.8, "DD-r²SCAN": 6.7, "r²SCAN": 5.0}, "gap_under_pressure_meV_per_GPa": {"HSE06": 3.3, "DD-r²SCAN": 3.8, "r²SCAN": 3.3, "G₀W₀": 5.0}, "dipole_to_add_per_unit_charge_for_the_conduction_band_in_HSE06_eV": [1.3, 1.3, 1.3, 0.0, 0.0, 0.0]}, "states": [{"charge": 1, "net_spin_μB": 1, "structure_in_HSE06": {"point_group_within_0.04_Å": "3m", "in_words": "One C has 3 N at 1.44 Å, and lies 0.35 Å from a site of B, which in the perfect crystal has 4 neighbours at a mean 1.56 Å. One O has 3 B at 1.52 Å, and lies 0.25 Å from a site of N, which in the perfect crystal has 4 neighbours at a mean 1.56 Å. The largest moments, in μB, are 0.54 on C.", "nearest_atoms_Å": ["O 0.62 0.62 -0.62", "C -0.62 -0.62 0.62", "N -1.33 -1.33 -0.41", "N 0.41 -1.33 1.33", "N -1.33 0.41 1.33", "B 1.42 1.42 0.40", "B 1.42 -0.40 -1.42", "B -0.40 1.42 -1.42"]}, "Bader_charges_and_volumes_in_HSE06": "C +1.00 e and 4.6 Å³; O -1.58 e and 9.0 Å³; the perfect host's B +2.24 e and 1.5 Å³; the perfect host's N -2.24 e and 10.1 Å³", "elastic_dipole_eV": {"HSE06": [3.0, 3.0, 3.0, -7.9, -7.9, 7.9], "DD-r²SCAN": [2.9, 2.9, 2.9, -8.1, -8.1, 8.1], "r²SCAN": [3.1, 3.1, 3.1, -7.8, -7.8, 7.8]}, "relaxation_volume_Å3": {"HSE06": 1.2, "DD-r²SCAN": 1.2, "r²SCAN": 1.3}, "relaxation_volume_with_the_Fermi_level_at_the_conduction_band_Å3": {"HSE06": 1.7, "DD-r²SCAN": 1.8, "r²SCAN": 1.8}, "slopes_of_the_formation_energy": {"meV_per_%_of_biaxial_strain": {"(0 0 1), (0 1 0), (1 0 0)": {"HSE06": -46, "DD-r²SCAN": -46, "r²SCAN": -49}}, "meV_per_%_of_strain_under_uniaxial_stress": {"[1 1 0], [1 0 -1], [0 1 -1]": {"HSE06": -102, "DD-r²SCAN": -104, "r²SCAN": -102}, "[1 -1 0], [0 1 1], [1 0 1]": {"HSE06": 55, "DD-r²SCAN": 57, "r²SCAN": 53}}}}, {"charge": 0, "net_spin_μB": 0, "structure_in_HSE06": {"point_group_within_0.04_Å": "3m", "in_words": "One O has 3 B at 1.50 Å, and lies 0.31 Å from a site of N, which in the perfect crystal has 4 neighbours at a mean 1.56 Å. One C has 3 N at 1.46 Å, and lies 0.42 Å from a site of B, which in the perfect crystal has 4 neighbours at a mean 1.56 Å.", "nearest_atoms_Å": ["C -0.66 -0.66 0.66", "O 0.66 0.66 -0.66", "N -1.35 0.43 1.35", "N -1.35 -1.35 -0.43", "N 0.43 -1.35 1.35", "B -0.39 1.42 -1.42", "B 1.42 1.42 0.39", "B 1.42 -0.39 -1.42"]}, "Bader_charges_and_volumes_in_HSE06": "O -1.63 e and 9.0 Å³; C +0.69 e and 5.3 Å³", "elastic_dipole_eV": {"HSE06": [3.8, 3.8, 3.8, -9.2, -9.2, 9.2], "DD-r²SCAN": [4.1, 4.1, 4.1, -10.2, -10.2, 10.2], "r²SCAN": [3.9, 3.9, 3.9, -9.3, -9.3, 9.3]}, "relaxation_volume_Å3": {"HSE06": 1.5, "DD-r²SCAN": 1.6, "r²SCAN": 1.6}, "slopes_of_the_formation_energy": {"meV_per_%_of_biaxial_strain": {"(0 0 1), (0 1 0), (1 0 0)": {"HSE06": -59, "DD-r²SCAN": -64, "r²SCAN": -62}}, "meV_per_%_of_strain_under_uniaxial_stress": {"[1 1 0], [1 0 -1], [0 1 -1]": {"HSE06": -120, "DD-r²SCAN": -133, "r²SCAN": -123}, "[1 -1 0], [0 1 1], [1 0 1]": {"HSE06": 61, "DD-r²SCAN": 68, "r²SCAN": 61}}}}, {"charge": -1, "net_spin_μB": 1, "structure_in_HSE06": {"point_group_within_0.04_Å": "m", "in_words": "One C has 2 N at 1.43 Å and 1 B at 1.58 Å, and lies 0.66 Å from a site of B, which in the perfect crystal has 4 neighbours at a mean 1.56 Å. One O has 3 B at 1.45 to 1.52 Å, and lies 0.42 Å from a site of N, which in the perfect crystal has 4 neighbours at a mean 1.56 Å. The host's other largest moves are B by 0.65 Å. The largest moments, in μB, are 0.53 on C.", "nearest_atoms_Å": ["O 0.88 0.40 -0.40", "C -0.88 -0.40 0.40", "N -1.38 0.22 1.59", "N -1.38 -1.59 -0.22", "B 1.54 1.16 0.65", "B 1.54 -0.65 -1.16", "B -0.58 0.69 -0.69"]}, "Bader_charges_and_volumes_in_HSE06": "C +0.13 e and 6.0 Å³; O -1.63 e and 8.7 Å³", "elastic_dipole_eV": {"HSE06": [29.7, 7.9, 7.9, -8.6, -7.3, 7.3], "DD-r²SCAN": [30.5, 8.1, 8.1, -9.0, -7.5, 7.5], "r²SCAN": [29.8, 7.8, 7.8, -8.6, -7.2, 7.2]}, "relaxation_volume_Å3": {"HSE06": 6.0, "DD-r²SCAN": 6.1, "r²SCAN": 6.2}, "relaxation_volume_with_the_Fermi_level_at_the_conduction_band_Å3": {"HSE06": 5.5, "DD-r²SCAN": 5.5, "r²SCAN": 5.7}, "slopes_of_the_formation_energy": {"meV_per_%_of_biaxial_strain": {"(0 0 1), (0 1 0)": {"HSE06": -341, "DD-r²SCAN": -351, "r²SCAN": -342}, "(1 0 0)": {"HSE06": -27, "DD-r²SCAN": -30, "r²SCAN": -29}}, "meV_per_%_of_strain_under_uniaxial_stress": {"[1 1 0], [1 0 -1]": {"HSE06": -245, "DD-r²SCAN": -251, "r²SCAN": -244}, "[1 -1 0], [0 1 -1], [1 0 1]": {"HSE06": -99, "DD-r²SCAN": -104, "r²SCAN": -100}, "[0 1 1]": {"HSE06": 72, "DD-r²SCAN": 74, "r²SCAN": 71}}}}], "levels": [{"transition": "(+1/0)", "above_the_valence_band_eV": {"HSE06": 4.17, "DD-r²SCAN": 4.78, "r²SCAN": 3.67}, "growth_of_its_distance_from_the_valence_band_meV_per_GPa": {"HSE06": 2, "DD-r²SCAN": 3, "r²SCAN": 2}, "growth_of_its_distance_from_the_conduction_band_meV_per_GPa": {"HSE06": 1, "DD-r²SCAN": 1, "r²SCAN": 1}}, {"transition": "(0/-1)", "above_the_valence_band_eV": {"HSE06": 5.75, "DD-r²SCAN": 5.97, "r²SCAN": 4.88}, "growth_of_its_distance_from_the_valence_band_meV_per_GPa": {"HSE06": 28, "DD-r²SCAN": 28, "r²SCAN": 29}, "growth_of_its_distance_from_the_conduction_band_meV_per_GPa": {"HSE06": -25, "DD-r²SCAN": -24, "r²SCAN": -25}}], "agreement_of_the_methods": "Each of the defect's volumes and slopes has 3 methods. Of the 18 that aren't close to zero, they agree on every sign, and their range is a median 5% of the largest size. They agree on the order of the charges' volumes.", "series_in_HSE06": {"hydrostatic_pressure": {"volume_change_%": [-1.5, 0.0, 1.5], "pressure_GPa": [6.24, 0.0, -5.89], "band_gap_eV": [5.824, 5.805, 5.784], "charge_+1": {"change_in_formation_energy_meV": [45, 0, -46], "the_same_at_the_conduction_band_meV": [65, 0, -66], "mean_distance_from_C_to_its_3_nearest_N_Å": [1.433, 1.439, 1.445], "mean_distance_from_O_to_its_3_nearest_B_Å": [1.518, 1.524, 1.531]}, "charge_0": {"change_in_formation_energy_meV": [56, 0, -57], "mean_distance_from_O_to_its_3_nearest_B_Å": [1.497, 1.499, 1.503], "mean_distance_from_C_to_its_3_nearest_N_Å": [1.451, 1.458, 1.465]}, "charge_-1": {"change_in_formation_energy_meV": [227, 0, -228], "mean_distance_from_C_to_its_2_nearest_N_Å": [1.425, 1.43, 1.435], "mean_distance_from_O_to_its_3_nearest_B_Å": [1.468, 1.475, 1.482]}, "(+1/0)_above_the_valence_band_eV": [4.185, 4.174, 4.163], "(0/-1)_above_the_valence_band_eV": [5.925, 5.754, 5.583], "notes": ["At -1.5%, (0/-1) lies in the conduction band, so the charge -1 isn't stable in the gap there, though the supercell holds it."]}, "biaxial_strain_on_(0 0 1)_unless_another_is_named": {"strain_%": [-2.0, -1.0, 0.0, 1.0, 2.0], "stress_GPa": [-20.32, -9.8, 0.0, 9.12, 17.6], "volume_change_per_unit_strain": 1.56, "band_gap_eV": [5.566, 5.687, 5.805, 5.522, 5.257], "rise_of_the_valence_top_beyond_its_mean_slope_meV": [110, 52, 0, 95, 186], "what_spin–orbit_coupling_would_add_to_that_rise_meV": [-1, -1, 0, -8, -7], "charge_+1": {"change_in_formation_energy_meV": [185, 94, 0, 43, 74], "the_same_at_the_conduction_band_meV": [-53, -23, 0, -239, -474], "mean_distance_from_C_to_its_3_nearest_N_Å": [1.427, 1.433, 1.439, 1.445, 1.451], "mean_distance_from_O_to_its_3_nearest_B_Å": [1.51, 1.517, 1.524, 1.532, 1.539]}, "charge_0": {"change_in_formation_energy_meV": [91, 52, 0, -65, -142], "mean_distance_from_O_to_its_3_nearest_B_Å": [1.489, 1.494, 1.499, 1.503, 1.508], "mean_distance_from_C_to_its_3_nearest_N_Å": [1.444, 1.451, 1.458, 1.466, 1.474]}, "charge_-1": {"plane": ["(1 0 0)", "(1 0 0)", null, "(0 0 1)", "(0 0 1)"], "change_in_formation_energy_meV": [-82, -31, 0, -438, -876], "mean_distance_from_C_to_its_2_nearest_N_Å": [1.414, 1.422, 1.43, 1.434, 1.437], "mean_distance_from_O_to_its_3_nearest_B_Å": [1.464, 1.469, 1.475, 1.483, 1.492]}, "(+1/0)_above_the_valence_band_eV": [4.08, 4.132, 4.174, 4.065, 3.958], "(0/-1)_above_the_valence_band_eV": [5.581, 5.671, 5.754, 5.381, 5.02], "notes": ["At -2%, (0/-1) lies in the conduction band, so the charge -1 isn't stable in the gap there, though the supercell holds it."]}, "uniaxial_stress_along_[1 1 0]_unless_another_is_named": {"strain_%": [-1.0, 0.0, 1.0], "stress_GPa": [-9.84, 0.0, 9.25], "volume_change_per_unit_strain": 0.79, "band_gap_eV": [5.718, 5.805, 5.655], "rise_of_the_valence_top_beyond_its_mean_slope_meV": [53, 0, 47], "what_spin–orbit_coupling_would_add_to_that_rise_meV": [-7, 0, -7], "charge_+1": {"direction": ["[1 -1 0]", null, "[1 1 0]"], "change_in_formation_energy_meV": [-3, 0, -58], "the_same_at_the_conduction_band_meV": [-89, 0, -208], "mean_distance_from_C_to_its_3_nearest_N_Å": [1.435, 1.439, 1.441], "mean_distance_from_O_to_its_3_nearest_B_Å": [1.518, 1.524, 1.525]}, "charge_0": {"direction": ["[1 -1 0]", null, "[1 1 0]"], "change_in_formation_energy_meV": [-64, 0, -130], "mean_distance_from_O_to_its_3_nearest_B_Å": [1.49, 1.499, 1.495], "mean_distance_from_C_to_its_3_nearest_N_Å": [1.455, 1.458, 1.463]}, "charge_-1": {"direction": ["[0 1 1]", null, "[1 1 0]"], "change_in_formation_energy_meV": [-128, 0, -296], "mean_distance_from_C_to_its_2_nearest_N_Å": [1.423, 1.43, 1.433], "mean_distance_from_O_to_its_3_nearest_B_Å": [1.469, 1.475, 1.477]}, "(+1/0)_above_the_valence_band_eV": [4.112, 4.174, 4.102], "(0/-1)_above_the_valence_band_eV": [5.691, 5.754, 5.587]}}, "run_times": ["HSE06 relaxation and search for lower states of the perfect supercell, in the DFT code (256 atoms): 29 s on one H200.", "HSE06 relaxation and search for lower states, in the DFT code, 3 runs (256 atoms): 29 to 34 s each on one H100.", "HSE06 relaxations and searches for lower states under strain of the perfect supercell, in the DFT code (256 atoms): 44 s on one H100.", "HSE06 relaxations and searches for lower states under strain of the perfect supercell, in the DFT code, 5 runs (256 atoms): 42 to 103 s each on one H200.", "HSE06 relaxations and searches for lower states under strain, in the DFT code, 3 runs (256 atoms): 164 to 198 s each on one H100.", "r²SCAN relaxation and search for lower states of the perfect supercell, in the DFT code (256 atoms): 100 s on 8 vCPUs (AMD EPYC).", "r²SCAN relaxation, in the DFT code, 2 runs (256 atoms): 109 to 266 s each on 8 vCPUs (Intel Xeon).", "DD-r²SCAN relaxation and search for lower states of the perfect supercell, in the DFT code (256 atoms): 29 s on one H200.", "DD-r²SCAN relaxation and search for lower states, in the DFT code, 3 runs (256 atoms): 33 to 39 s each on one H100.", "r²SCAN relaxation and search for lower states, in the DFT code, 3 runs (256 atoms): 266 to 705 s each on 8 vCPUs (Intel Xeon)."]}